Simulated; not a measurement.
{"series": "Pairs of Ca on a site of Y with a defect on a site of Y in bixbyite Y2O3, at the charge -1", "what_changes": "the partner", "about": "These values are gathered from the members' own records, and the series may have further members that aren't given here. A pair of members is compared in the methods that have both. The methods disagree on it if two put it in opposite orders, each by more than any stated margin, and it's otherwise too close to tell if one is within that margin. Signs are counted likewise. A percentage is null where the mean size is within the margin. Agreement between methods doesn't show that they're right.", "quantities": [{"quantity": "the relaxation volume with the Fermi level tied to the valence band's edge, in Å³", "methods_and_checks": ["Plane-wave PAW DFT, from supercells' stresses, with each method on its own lattice. Against measurements, and as a share of their mean size, HSE06 missed the volumes of 12 dopants in Si, Ge, GaAs and diamond by 20% on average, the pressure shifts of 16 levels in Si, Ge, GaAs and InP by 19%, and the traceless dipoles of 6 defects in Si and diamond by 26%, with every clear sign right. Most of those levels' shifts are largely the band's own. No other host was checked, and so no oxide or nitride."], "members": [{"member": "Hf on a site of Y", "HSE06": -2.4, "DD-r²SCAN": -2.8, "r²SCAN": -3.1, "HSEsol": -2.7}, {"member": "Zr on a site of Y", "HSE06": -2.4, "DD-r²SCAN": -2.6, "r²SCAN": -2.6, "HSEsol": -2.6}], "agreement": {"margin": 0.7, "all methods": {"on_each_member's_sign": {"agree": 2, "disagree": 0}, "on_each_pair's_order": {"agree": 0, "disagree": 0, "too_close_to_tell": 1}}, "DD-r²SCAN against HSE06": {"on_each_member's_sign": {"agree": 2, "disagree": 0}, "on_each_pair's_order": {"agree": 0, "disagree": 0, "too_close_to_tell": 1}, "mean_difference": -0.3, "mean_absolute_difference_as_percent_of_the_mean_size": 12.5, "mean_absolute_difference_in_changes_between_members_as_percent_of_their_mean_size": null}, "r²SCAN against HSE06": {"on_each_member's_sign": {"agree": 2, "disagree": 0}, "on_each_pair's_order": {"agree": 0, "disagree": 0, "too_close_to_tell": 1}, "mean_difference": -0.45, "mean_absolute_difference_as_percent_of_the_mean_size": 18.8, "mean_absolute_difference_in_changes_between_members_as_percent_of_their_mean_size": null}, "HSEsol against HSE06": {"on_each_member's_sign": {"agree": 2, "disagree": 0}, "on_each_pair's_order": {"agree": 0, "disagree": 0, "too_close_to_tell": 1}, "mean_difference": -0.25, "mean_absolute_difference_as_percent_of_the_mean_size": 10.4, "mean_absolute_difference_in_changes_between_members_as_percent_of_their_mean_size": null}}}]}